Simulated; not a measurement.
{"series": "Reactions of MoO2(acac)2, by its Mo–acac, at models of a dielectric's sites", "what_changes": "the site", "about": "These values are gathered from the members' own records, and the series may have further members that aren't given here. A pair of members is compared in the methods that have both. The methods disagree on it if two put it in opposite orders, each by more than any stated margin, and it's otherwise too close to tell if one is within that margin. Signs are counted likewise. A percentage is null where the mean size is within the margin. Agreement between methods doesn't show that they're right.", "quantities": [{"quantity": "the reaction's enthalpy at 298 K, in kJ/mol", "methods_and_checks": ["Single points in def2-TZVPD in PySCF, on ωB97X-D3(BJ) structures (or in a few cases ωB97X-V's) that the learned potential OrbMol-v2 proposed, with harmonic thermal terms. Each is one reaction of free molecules in the gas, which was listed by rule, and the pair may react faster in another way. Against measurements on small molecules, ωB97M-V missed three of our five marks. Its reaction enthalpies are off by 7 kJ/mol on average (8%) in 27 cases with no transition metal, which passed, and by 20 (24%) in 14 with one, which missed. Its 16 rates of abstraction are off threefold on average, which passed. Its 12 other rates are off twentyfold, and their changes between like cases by 106%, which missed. The worst are its only two of transition metals: Ti(NMe2)4 with NH3 is ten million times too slow, for no known reason, and Fe(CO)4 with H2, which changes spin, 20,000 times too fast. Its 20 activation energies are off by 7 kJ/mol (42%), which missed. In that order CCSD(T), which lacks that Ti case, is off by 6%, 16%, elevenfold, eightfold and 21%. Four more cases have no calculated rate. Nearly all the rates are of silanes and germanes, and none is of Mo, W, Ru, Rh or Ir, nor of an exchange between centres, a silylation, an addition to an oxo or a transfer of O. The second reactant is a small molecule that stands for one site of a surface, and its other groups only cap the bonds that would go on into the solid. It's free in the gas, so it lacks the solid's stiffness, crowding and neighbouring sites, and a cap that bends round and binds can set a value or a trend. Each molecule is taken as a monomer, though some dimerise, as many of Al's do. No site's model was checked against a measurement on a surface. So a small difference between two sites may be chance."], "members": [{"member": "a hydride on nitride (silicon nitride, as SiH(NH2)3), at its Si–H: MoO2(acac)2 + SiH(NH2)3 → MoH(O)2(acac) + Si(NH2)3(OC(CH3)(CHC(O)(CH3))) (acac is acetylacetonate, C5H7O2)", "note": "Its own record has doubts.", "ωB97M-V": 35.6, "PW6B95-D3(BJ)": 42.9, "PBE0-D3(BJ)": 43.2, "r²SCAN-D4": 58.3}, {"member": "a phenolic hydroxyl (an oxidised carbon mask, or a resist, as C6H5OH), at its H–OC6H5: MoO2(acac)2 + C6H5OH → MoO2(OC6H5)(acac) + Hacac (acac is acetylacetonate, C5H7O2)", "ωB97M-V": 25.2, "PW6B95-D3(BJ)": 20.4, "PBE0-D3(BJ)": 12.9, "r²SCAN-D4": 17.5}, {"member": "a silazane ring of two Si (silicon nitride, as cyclo[NHSiH2NHSiH2]), at its H–cyclo[NSiH2NHSiH2]: MoO2(acac)2 + cyclo[NHSiH2NHSiH2] → MoO2(cyclo[NSiH2NHSiH2])(acac) + Hacac (acac is acetylacetonate, C5H7O2)", "note": "Its own record has doubts.", "ωB97M-V": 39.5, "PW6B95-D3(BJ)": 33.8, "PBE0-D3(BJ)": 25.8, "r²SCAN-D4": 39.7}, {"member": "a silazane ring of two Si (silicon nitride, as cyclo[NHSiH2NHSiH2]), at its Si–N: MoO2(acac)2 + cyclo[NHSiH2NHSiH2] → MoO2(NHSiH2NHSiH2OC(CH3)(CHC(O)(CH3)))(acac) (acac is acetylacetonate, C5H7O2)", "note": "Its own record has doubts.", "ωB97M-V": -80.7, "PW6B95-D3(BJ)": -76.5, "PBE0-D3(BJ)": -73.5, "r²SCAN-D4": -65.9}, {"member": "an imide bridge (silicon nitride, as SiH3NHSiH3), at its H–N(SiH3)2: MoO2(acac)2 + SiH3NHSiH3 → MoO2(N(SiH3)2)(acac) + Hacac (acac is acetylacetonate, C5H7O2)", "ωB97M-V": 51.1, "PW6B95-D3(BJ)": 44.1, "PBE0-D3(BJ)": 37.4, "r²SCAN-D4": 49.5}], "agreement": {"margin": 4.0, "all methods": {"on_each_member's_sign": {"agree": 5, "disagree": 0}, "on_each_pair's_order": {"agree": 8, "disagree": 1, "too_close_to_tell": 1}}, "PW6B95-D3(BJ) against ωB97M-V": {"on_each_member's_sign": {"agree": 5, "disagree": 0}, "on_each_pair's_order": {"agree": 8, "disagree": 0, "too_close_to_tell": 2}, "mean_difference": -1.2, "mean_absolute_difference_as_percent_of_the_mean_size": 12.5, "mean_absolute_difference_in_changes_between_members_as_percent_of_their_mean_size": 13.9}, "PBE0-D3(BJ) against ωB97M-V": {"on_each_member's_sign": {"agree": 5, "disagree": 0}, "on_each_pair's_order": {"agree": 8, "disagree": 1, "too_close_to_tell": 1}, "mean_difference": -4.98, "mean_absolute_difference_as_percent_of_the_mean_size": 23.5, "mean_absolute_difference_in_changes_between_members_as_percent_of_their_mean_size": 22.8}, "r²SCAN-D4 against ωB97M-V": {"on_each_member's_sign": {"agree": 5, "disagree": 0}, "on_each_pair's_order": {"agree": 8, "disagree": 1, "too_close_to_tell": 1}, "mean_difference": 5.68, "mean_absolute_difference_as_percent_of_the_mean_size": 20.2, "mean_absolute_difference_in_changes_between_members_as_percent_of_their_mean_size": 27.8}}}, {"quantity": "the enthalpy of the fastest path's highest saddle over the free reactants at 298 K, in kJ/mol", "methods_and_checks": ["Single points in def2-TZVPD in PySCF, on ωB97X-D3(BJ) structures (or in a few cases ωB97X-V's) that the learned potential OrbMol-v2 proposed, with harmonic thermal terms. Each is one reaction of free molecules in the gas, which was listed by rule, and the pair may react faster in another way. Against measurements on small molecules, ωB97M-V missed three of our five marks. Its reaction enthalpies are off by 7 kJ/mol on average (8%) in 27 cases with no transition metal, which passed, and by 20 (24%) in 14 with one, which missed. Its 16 rates of abstraction are off threefold on average, which passed. Its 12 other rates are off twentyfold, and their changes between like cases by 106%, which missed. The worst are its only two of transition metals: Ti(NMe2)4 with NH3 is ten million times too slow, for no known reason, and Fe(CO)4 with H2, which changes spin, 20,000 times too fast. Its 20 activation energies are off by 7 kJ/mol (42%), which missed. In that order CCSD(T), which lacks that Ti case, is off by 6%, 16%, elevenfold, eightfold and 21%. Four more cases have no calculated rate. Nearly all the rates are of silanes and germanes, and none is of Mo, W, Ru, Rh or Ir, nor of an exchange between centres, a silylation, an addition to an oxo or a transfer of O. The second reactant is a small molecule that stands for one site of a surface, and its other groups only cap the bonds that would go on into the solid. It's free in the gas, so it lacks the solid's stiffness, crowding and neighbouring sites, and a cap that bends round and binds can set a value or a trend. Each molecule is taken as a monomer, though some dimerise, as many of Al's do. No site's model was checked against a measurement on a surface. So a small difference between two sites may be chance."], "members": [{"member": "a hydride on nitride (silicon nitride, as SiH(NH2)3), at its Si–H: MoO2(acac)2 + SiH(NH2)3 → MoH(O)2(acac) + Si(NH2)3(OC(CH3)(CHC(O)(CH3))) (acac is acetylacetonate, C5H7O2)", "note": "Its own record has doubts.", "ωB97M-V": 101.0, "PW6B95-D3(BJ)": 100.3, "PBE0-D3(BJ)": 101.9, "r²SCAN-D4": 110.9}, {"member": "a silazane ring of two Si (silicon nitride, as cyclo[NHSiH2NHSiH2]), at its H–cyclo[NSiH2NHSiH2]: MoO2(acac)2 + cyclo[NHSiH2NHSiH2] → MoO2(cyclo[NSiH2NHSiH2])(acac) + Hacac (acac is acetylacetonate, C5H7O2)", "note": "Its own record has doubts.", "ωB97M-V": 7.0, "PW6B95-D3(BJ)": 11.2, "PBE0-D3(BJ)": -4.0, "r²SCAN-D4": -0.2}, {"member": "a silazane ring of two Si (silicon nitride, as cyclo[NHSiH2NHSiH2]), at its Si–N: MoO2(acac)2 + cyclo[NHSiH2NHSiH2] → MoO2(NHSiH2NHSiH2OC(CH3)(CHC(O)(CH3)))(acac) (acac is acetylacetonate, C5H7O2)", "note": "The highest saddle is also held by another of the model's groups (O–H 1.74 Å, order 0.14). Unless that is a neighbouring group of the site itself, a surface may not offer it, so the saddle may lie too low. Its own record has other doubts.", "ωB97M-V": 22.1, "PW6B95-D3(BJ)": 20.0, "PBE0-D3(BJ)": 13.1, "r²SCAN-D4": 20.9}, {"member": "an imide bridge (silicon nitride, as SiH3NHSiH3), at its H–N(SiH3)2: MoO2(acac)2 + SiH3NHSiH3 → MoO2(N(SiH3)2)(acac) + Hacac (acac is acetylacetonate, C5H7O2)", "ωB97M-V": 17.0, "PW6B95-D3(BJ)": 20.7, "PBE0-D3(BJ)": 11.2, "r²SCAN-D4": 12.0}], "agreement": {"margin": 4.0, "all methods": {"on_each_member's_sign": {"agree": 3, "disagree": 0, "too_close_to_tell": 1}, "on_each_pair's_order": {"agree": 5, "disagree": 0, "too_close_to_tell": 1}}, "PW6B95-D3(BJ) against ωB97M-V": {"on_each_member's_sign": {"agree": 4, "disagree": 0}, "on_each_pair's_order": {"agree": 5, "disagree": 0, "too_close_to_tell": 1}, "mean_difference": 1.27, "mean_absolute_difference_as_percent_of_the_mean_size": 7.3, "mean_absolute_difference_in_changes_between_members_as_percent_of_their_mean_size": 8.1}, "PBE0-D3(BJ) against ωB97M-V": {"on_each_member's_sign": {"agree": 3, "disagree": 0, "too_close_to_tell": 1}, "on_each_pair's_order": {"agree": 5, "disagree": 0, "too_close_to_tell": 1}, "mean_difference": -6.22, "mean_absolute_difference_as_percent_of_the_mean_size": 18.2, "mean_absolute_difference_in_changes_between_members_as_percent_of_their_mean_size": 13.5}, "r²SCAN-D4 against ωB97M-V": {"on_each_member's_sign": {"agree": 3, "disagree": 0, "too_close_to_tell": 1}, "on_each_pair's_order": {"agree": 6, "disagree": 0}, "mean_difference": -0.875, "mean_absolute_difference_as_percent_of_the_mean_size": 15.8, "mean_absolute_difference_in_changes_between_members_as_percent_of_their_mean_size": 19.2}}}]}